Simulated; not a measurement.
{"property": "nucleation of a metal on a surface: a small cluster, flat against heaped", "metal": "Sn", "atoms": 5, "substrate": "Rh(111)", "series": ["Sn clusters on Rh(111), by the number of atoms", "Clusters of 5 atoms on Rh(111), by the metal", "Clusters of 5 Sn atoms, by the substrate"], "slab": "The slab was cut from the bulk crystal, and its lowest 32 atoms are held. Its cell has 64 atoms.", "method": "Plane-wave PAW DFT, with a dipole correction, a 3×3 k-mesh and 0.15 eV of Gaussian smearing, from which the energies are extrapolated to none. PBEsol (cutoff 420 eV) chose the structures. r²SCAN+rVV10 (450 eV) and RPBE (420 eV) relaxed those again wherever they give a value, with no wider search. Each of these has its own lattice constant. In the DFT code each final energy had a search for lower electronic states with collinear spins, which doesn't try every magnetic order. There is no spin–orbit, zero-point or thermal term, and no vibrations were calculated. The free atom is in each method's lowest state, which needn't be the real atom's.", "search": "The learned potentials PET-MAD-S v1.6.0 and PET-OMat-S v1.0.0 (with D3) relaxed 200 random, grown and altered starts, and any that split or came within 4.3 Å of its periodic image was dropped. PBEsol at 420 eV on a 2×2 k-mesh shifted off Γ began to relax 20 of their low structures, and went on with 8, of which 3 had the full settings. A potential also chose some of the relaxations' steps, but every structure here ends on DFT's own forces (at most 0.06 eV/Å, or 0.08 in the other relaxed methods).", "definitions": "A cluster is heaped if an atom sits on top of others, or stands over 1.2 Å above one and clearly further from the slab, so an upright one counts. Any other is called flat, and can be tilted, puckered or even three-dimensional. Either may be a saddle. One under which a bond of the slab has parted counts apart, as reacted. Reactions, alloying and defects weren't searched for. But for their difference, the energies are of the lower of flat and heaped, and a positive binding is a gain.", "known_errors": "This method missed our own marks against measurements. In r²SCAN+rVV10, dimers' binding on metals had a median error of 47% (0.09 eV; always guessing the measured median gives 34%), too strong in 6 of 14, with the right sign in 10 of 11 changes over 0.1 eV. Lone atoms' binding, nearly all on metals, had a median error of 26% (0.53 eV; always guessing the measured median gives 15%), too strong in 21 of 26, with the right sign in 48 of 62 changes over 0.1 eV. Whether the flat cluster of six is the lower gave the observed wetting in 50 of 59 pairs, and wrongly said 'wets' in 9 and 'does not wet' in 0, while guessing that metals alone are wetted gets 50. No nitride, silica or passivated face was among these. A search of twice the effort from another seed, on 25 random pairs of this sort, ended over 0.1 eV lower for 8 of 129 structures and as much higher for 1 (by at most 1.2 eV, or 11% of that one's binding against free atoms). It found 6 forms that the first hadn't, and missed 3. With a denser mesh (and a metal one layer thicker) or a wider sheet, the binding per atom of 12 clusters of four against free atoms moved by at most 0.09 eV (2%). Heaped less flat moved by at most 0.11 eV (10% of its mean size), but for one case whose new search missed the lowest heap, by 2.0 eV.", "doubts": ["Some of these results are doubtful; see the notes after them."], "energies_eV": {"heaped less flat, for the whole cluster (positive if flat is lower)": {"PBEsol": 1.78, "r²SCAN+rVV10": 1.91, "RPBE": 1.59}, "binding per atom, against lone adatoms": {"PBEsol": 0.09, "r²SCAN+rVV10": 0.09, "RPBE": 0.04}, "binding of the last atom, against a lone adatom": {"PBEsol": 0.07, "r²SCAN+rVV10": 0.1, "RPBE": 0.02}, "binding per atom, against free atoms": {"PBEsol": 5.1, "r²SCAN+rVV10": 5.01, "RPBE": 4.11}, "binding against two clusters, of 3 and 2 atoms": {"PBEsol": 0.1, "r²SCAN+rVV10": 0.11, "RPBE": -0.01}}, "agreement_on_the_sign": {"heaped less flat, for the whole cluster (positive if flat is lower)": "all 3 methods agree", "binding per atom, against lone adatoms": "too close to tell, as a value is within 0.04 eV of zero"}, "structures_in_PBEsol": {"surface_cell_ang": [[10.69, 0.0], [5.35, 9.26]], "flat": {"shape": "planar", "raised_atoms": 0, "distances_between_neighbours_ang": [3.19, 3.23, 3.25, 3.25, 3.73], "each_atom's_nearest_in_the_slab_ang": ["Rh 2.59, Rh 2.62, Rh 2.84", "Rh 2.63, Rh 2.65, Rh 2.70", "Rh 2.60, Rh 2.69, Rh 2.74", "Rh 2.63, Rh 2.68, Rh 2.70", "Rh 2.62, Rh 2.69, Rh 2.71"], "heights_over_the_clean_slab's_highest_atom_but_H_ang": [2.2, 2.2, 2.22, 2.22, 2.21], "largest_move_of_a_slab_atom_but_H_ang": 0.11, "bader_charge_e": 2.19, "atoms'_Hirshfeld_moments_muB": [0.0, 0.0, 0.0, 0.0, 0.0], "moment_of_the_cell_muB": 0.0, "work_function_eV": 4.57, "binding_within_the_cluster_lifted_off_and_frozen_eV": 9.09, "binding_of_that_frozen_cluster_to_the_slab_eV": 16.43, "distance_to_its_periodic_image_ang": 5.0, "atoms_from_its_middle_ang": ["Sn -2.20 -0.28 -0.01", "Sn -0.90 3.22 -0.01", "Sn -0.84 -3.17 0.01", "Sn 1.96 -1.51 0.01", "Sn 1.97 1.74 0.00"], "nearest_slab_atoms_ang": ["Rh -3.53 0.13 -2.19", "Rh -0.80 -4.56 -2.18", "Rh 3.24 2.43 -2.18", "Rh -0.78 0.12 -2.18", "Rh 3.24 -2.22 -2.17", "Rh -2.17 2.41 -2.17", "Rh -0.80 4.76 -2.17", "Rh 0.54 -2.21 -2.16", "Rh -2.17 -2.19 -2.11", "Rh 0.53 2.43 -2.16", "Rh 1.87 0.10 -2.15"]}, "heaped": {"shape": "three-dimensional", "raised_atoms": 1, "distances_between_neighbours_ang": [3.05, 3.05, 3.05, 3.06, 3.16, 3.16, 3.3, 3.3], "each_atom's_nearest_in_the_slab_ang": ["Rh 4.38", "Rh 2.55, Rh 2.71, Rh 2.72", "Rh 2.55, Rh 2.72, Rh 2.72", "Rh 2.56, Rh 2.71, Rh 2.72", "Rh 2.56, Rh 2.71, Rh 2.72"], "heights_over_the_clean_slab's_highest_atom_but_H_ang": [4.22, 2.2, 2.2, 2.2, 2.2], "largest_move_of_a_slab_atom_but_H_ang": 0.11, "bader_charge_e": 1.67, "atoms'_Hirshfeld_moments_muB": [0.0, 0.0, 0.0, 0.0, 0.0], "moment_of_the_cell_muB": 0.0, "work_function_eV": 4.22, "binding_within_the_cluster_lifted_off_and_frozen_eV": 11.93, "binding_of_that_frozen_cluster_to_the_slab_eV": 11.81, "distance_to_its_periodic_image_ang": 6.3, "atoms_from_its_middle_ang": ["Sn -0.01 0.00 1.62", "Sn -2.22 0.54 -0.41", "Sn -0.63 -2.19 -0.41", "Sn 0.64 2.20 -0.40", "Sn 2.22 -0.54 -0.40"], "nearest_slab_atoms_ang": ["Rh -3.39 1.19 -2.58", "Rh -0.67 -3.53 -2.58", "Rh 0.67 3.53 -2.58", "Rh 3.40 -1.18 -2.58", "Rh -0.67 1.18 -2.54", "Rh 0.69 -1.17 -2.54", "Rh -2.02 -1.17 -2.50", "Rh 2.03 1.17 -2.51"]}}, "lone_adatom": {"binding_against_the_free_atom_eV": {"PBEsol": 5.02, "r²SCAN+rVV10": 4.93, "RPBE": 4.07}, "in_PBEsol": {"each_atom's_nearest_in_the_slab_ang": ["Rh 2.62, Rh 2.63, Rh 2.63"], "heights_over_the_clean_slab's_highest_atom_but_H_ang": [2.12], "largest_move_of_a_slab_atom_but_H_ang": 0.07, "bader_charge_e": 0.56, "atoms'_Hirshfeld_moments_muB": [0.0], "moment_of_the_cell_muB": 0.0, "work_function_eV": 4.95}}, "free_atom's_unpaired_electrons": {"PBEsol": 2.0, "r²SCAN+rVV10": 2.0, "RPBE": 2.0}, "clean_slab_in_PBEsol": {"work_function_eV": 5.29}, "other_runs": "Those of the lone adatom, the clean slab and the other references are in this pair's record of two atoms, and each smaller cluster's in its own.", "notes_on_the_results": {"doubts": ["The program questioned the state or energy of the flat cluster of 4 in r²SCAN+rVV10 (unconfirmed_state), the flat cluster of 4 in RPBE (unconfirmed_nonmagnetic_state), the heaped cluster of 4 in r²SCAN+rVV10 (lower_energy_magnetic_state), the flat cluster in r²SCAN+rVV10 (unconfirmed_state), the flat cluster in RPBE (unconfirmed_nonmagnetic_state), the heaped cluster in r²SCAN+rVV10 (unconfirmed_state) and the free atom in PBEsol (fractionally_occupied_shell).", "The clean slab is magnetic in r²SCAN+rVV10, which may be an artefact, and the energies there include whatever of that magnetism the metal quenches."]}, "run_times": ["search for a cluster's structures on the learned potential PET-MAD-S v1.6.0 (69 atoms): 545 s on 8 vCPUs (AMD EPYC).", "search for a cluster's structures on the learned potential PET-OMat-S v1.0.0 (69 atoms): 349 s on 8 vCPUs (AMD EPYC).", "PBEsol points of a first look at a cluster (first steps chosen on PET-MAD-S v1.6.0, corrected to them), in the DFT code, 12 runs (69 atoms): 17 to 40 s each on one H100.", "PBEsol points of a first look at a cluster (first steps chosen on PET-OMat-S v1.0.0, corrected to them), in the DFT code, 8 runs (69 atoms): 15 to 29 s each on one H100.", "PBEsol points that relax a cluster (first steps chosen on PET-MAD-S v1.6.0, corrected to them), in the DFT code (69 atoms): 30 s on one H100.", "PBEsol points that relax a cluster, with the search for lower states (first steps chosen on PET-MAD-S v1.6.0, corrected to them), in the DFT code, 2 runs (69 atoms): 30 to 44 s each on one H100.", "PBEsol points that relax a cluster, with the search for lower states (first steps chosen on PET-OMat-S v1.0.0, corrected to them), in the DFT code (69 atoms): 34 s on one H100.", "r²SCAN+rVV10 points that relax a cluster, with the search for lower states (first steps chosen on PET-MAD-S v1.6.0, corrected to them), in the DFT code (69 atoms): 105 s on one H100.", "RPBE points that relax a cluster, with the search for lower states (first steps chosen on PET-MAD-S v1.6.0, corrected to them), in the DFT code (69 atoms): 44 s on one H100.", "PBEsol single points of a cluster lifted off its slab, with the search for lower states, in the DFT code, 2 runs (5 atoms): 10 to 16 s each on one H100.", "r²SCAN+rVV10 points that relax a cluster, with the search for lower states (first steps chosen on PET-OMat-S v1.0.0, corrected to them), in the DFT code (69 atoms): 114 s on one H100.", "RPBE points that relax a cluster, with the search for lower states (first steps chosen on PET-OMat-S v1.0.0, corrected to them), in the DFT code (69 atoms): 30 s on one H100."]}